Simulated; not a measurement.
{"formula": "Sr3Sc2MoO9", "space_group": "C2/m", "property": "Bader charges", "method": {"name": "r²SCAN, with Bader's analysis of the density", "program": "our DFT code", "known_error": "In our tests on over 100 crystals, our DFT code's and VASP's mean charges of an element differed by 0.01 e in the median, and by about 0.3 e at most, in perchlorates, where our DFT code's match a calculation with all the electrons."}, "notes": ["Sites are numbered by element in the order of the structure's list, and are given only where an element's atoms differ by 0.05 e or more.", "A Bader charge is not an oxidation state: in a salt it's usually smaller, and in an alloy it also counts how the atoms share the space.", "Our own script averages the atoms' charges, and gives any maximum of the density on a bond between two like atoms of a non-metal or metalloid to those atoms.", "The remaining notes are on the crystal's structure and ground state.", "The gap in r²SCAN is typically 20 to 30% too narrow, by our tests."], "values": {"mean_charges_e": {"Sr": 1.63, "Sc": 2.07, "Mo": 2.88, "O": -1.32}, "charges_of_unlike_sites_e": {"O1": -1.43, "O2": -1.42, "O3": -1.41, "O4": -1.27, "O5": -1.26, "O6": -1.28, "O7": -1.27, "O8": -1.29}, "mean_basin_volumes_Å3": {"Sr": 16.3, "Sc": 8.1, "Mo": 8.3, "O": 13.5}}, "structure": {"cell": {"a": 17.886, "b": 8.141, "c": 5.652, "beta": 108.36}, "sites": [["Sr", "4g", 0, 0.2378, 0], ["Sr", "8j", 0.1607, 0.243, 0.6675], ["Sc", "2c", 0, 0, 0.5], ["Sc", "2d", 0, 0.5, 0.5], ["Sc", "4i", 0.1664, 0, 0.1705], ["Mo", "4i", 0.3331, 0, 0.829], ["O", "4h", 0, 0.2542, 0.5], ["O", "4i", 0.0721, 0, 0.8703], ["O", "4i", 0.1033, 0, 0.4004], ["O", "4i", 0.2409, 0, 0.9312], ["O", "4i", 0.2743, 0, 0.484], ["O", "4i", 0.3978, 0, 0.1746], ["O", "4i", 0.4278, 0, 0.7395], ["O", "8j", 0.1705, 0.2631, 0.1709]], "relaxed_in": "r²SCAN", "starting_structure": "a guess, made by putting other elements into another crystal's structure, and relaxing or resizing it with learned potentials"}, "ground_state": {"method": "r²SCAN", "program": "our DFT code", "energy_above_hull_meV_per_atom": 0, "magnetic_order": "none"}, "run_times": {"this_property": ["Our DFT code, r²SCAN single point with Bader charges (30 atoms, 120 k-points): 20 s on 16 vCPUs (AMD EPYC)."]}}